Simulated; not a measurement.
{"property": "nucleation of a metal on a surface: a small cluster, flat against heaped", "metal": "Mo", "atoms": 6, "substrate": "TiN(111), with a full layer of O in the places of the next N, and H on one O in three", "series": ["Mo clusters on TiN(111), with a full layer of O in the places of the next N, and H on one O in three, by the number of atoms", "Clusters of 6 atoms on TiN(111), with a full layer of O in the places of the next N, and H on one O in three, by the metal", "Clusters of 6 Mo atoms, by the substrate"], "slab": "The slab was cut from the bulk crystal, with 7 atomic layers, of which 4 are Ti. The lowest 3 are held at the bulk's places. A held layer of O covers its back. Its cell has 112 atoms. The full, ordered layer is an idealised ending.", "method": "Plane-wave PAW DFT, with a dipole correction, a 3×3 k-mesh and 0.15 eV of Gaussian smearing, from which the energies are extrapolated to none. r²SCAN+rVV10 (cutoff 570 eV) chose the structures. RPBE (510 eV) and PBEsol (510 eV) relaxed those again wherever they give a value, with no wider search. All are on r²SCAN+rVV10's lattice. In the DFT code each final energy had a search for lower electronic states with collinear spins, which doesn't try every magnetic order. There is no spin–orbit, zero-point or thermal term, and no vibrations were calculated. The free atom is in each method's lowest state, which needn't be the real atom's.", "search": "The learned potentials PET-MAD-S v1.6.0 and PET-OMat-S v1.0.0 (with D3) and a third one relaxed 490 random, grown and altered starts, and any that split or came within 4.3 Å of its periodic image was dropped. r²SCAN+rVV10 at 450 eV on a 2×2 k-mesh shifted off Γ began to relax 16 of their low structures, and went on with 5, of which 2 had the full settings. A potential also chose some of the relaxations' steps, but every structure here ends on DFT's own forces (at most 0.06 eV/Å, or 0.08 in the other relaxed methods).", "definitions": "A cluster is heaped if an atom sits on top of others, or stands over 1.2 Å above one and clearly further from the slab, so an upright one counts. Any other is called flat, and can be tilted, puckered or even three-dimensional. Either may be a saddle. One under which a bond of the slab has parted counts apart, as reacted. Reactions, alloying and defects weren't searched for. But for their difference, the energies are of the lower of flat and heaped, and a positive binding is a gain.", "known_errors": "This method missed our own marks against measurements. In r²SCAN+rVV10, dimers' binding on metals had a median error of 47% (0.09 eV; always guessing the measured median gives 34%), too strong in 6 of 14, with the right sign in 10 of 11 changes over 0.1 eV. Lone atoms' binding, nearly all on metals, had a median error of 26% (0.53 eV; always guessing the measured median gives 15%), too strong in 21 of 26, with the right sign in 48 of 62 changes over 0.1 eV. Whether the flat cluster of six is the lower gave the observed wetting in 50 of 59 pairs, and wrongly said 'wets' in 9 and 'does not wet' in 0, while guessing that metals alone are wetted gets 50. No nitride, silica or passivated face was among these. A search of twice the effort from another seed, on 25 random pairs of this sort, ended over 0.1 eV lower for 8 of 129 structures and as much higher for 1 (by at most 1.2 eV, or 11% of that one's binding against free atoms). It found 6 forms that the first hadn't, and missed 3. With a denser mesh (and a metal one layer thicker) or a wider sheet, the binding per atom of 12 clusters of four against free atoms moved by at most 0.09 eV (2%). Heaped less flat moved by at most 0.11 eV (10% of its mean size), but for one case whose new search missed the lowest heap, by 2.0 eV.", "doubts": ["Some of these results are doubtful; see the notes after them."], "energies_eV": {"binding per atom, against lone adatoms": {"r²SCAN+rVV10": 2.1, "RPBE": 2.16, "PBEsol": 1.97}, "binding of the last atom, against a lone adatom": {"r²SCAN+rVV10": 3.32, "RPBE": 3.47, "PBEsol": 3.33}, "energy per atom over the bulk metal": {"r²SCAN+rVV10": 2.63, "RPBE": 2.34, "PBEsol": 2.59}, "binding per atom, against free atoms": {"r²SCAN+rVV10": 3.35, "RPBE": 3.31, "PBEsol": 4.53}, "binding against two clusters, of 4 and 2 atoms": {"r²SCAN+rVV10": 4.04, "RPBE": 4.42, "PBEsol": 5.12}, "binding against two clusters, of 3 and 3 atoms": {"r²SCAN+rVV10": 5.21, "RPBE": 4.84, "PBEsol": 5.71}}, "agreement_on_the_sign": {"binding per atom, against lone adatoms": "all 3 methods agree"}, "forms_not_found": {"flat": "Of the flat structures that r²SCAN+rVV10 followed, 1 became heaped and 1 reacted with the surface."}, "reacted_over_the_lowest_intact_in_r²SCAN+rVV10_eV": -1.19, "structures_in_r²SCAN+rVV10": {"surface_cell_ang": [[10.35, 0.0], [-5.17, 8.96]], "heaped": {"shape": "three-dimensional", "raised_atoms": 3, "distances_between_neighbours_ang": [2.33, 2.34, 2.34, 2.36, 2.36, 2.46, 2.48, 2.58, 2.62, 2.7, 2.71, 2.78], "each_atom's_nearest_in_the_slab_ang": ["O 2.18", "H 2.91", "H 3.53", "H 2.94", "O 2.16, O 2.23", "O 2.18, O 2.23"], "heights_over_the_clean_slab's_highest_atom_but_H_ang": [1.97, 3.6, 3.92, 3.62, 1.63, 1.65], "largest_move_of_a_slab_atom_but_H_ang": 0.21, "bader_charge_e": 1.5, "atoms'_Hirshfeld_moments_muB": [0.0, 0.0, 0.0, 0.0, 0.0, 0.0], "moment_of_the_cell_muB": 0.0, "work_function_eV": 3.11, "binding_within_the_cluster_lifted_off_and_frozen_eV": 14.88, "binding_of_that_frozen_cluster_to_the_slab_eV": 5.25, "distance_to_its_periodic_image_ang": 7.6, "atoms_from_its_middle_ang": ["Mo -1.36 0.82 -0.76", "Mo -1.28 -0.86 0.87", "Mo 1.02 -0.66 1.19", "Mo 0.17 1.51 0.89", "Mo 0.12 -1.42 -1.10", "Mo 1.32 0.61 -1.09"], "nearest_slab_atoms_ang": ["O 0.33 -0.17 -2.86", "O -2.30 1.36 -2.66", "O 2.73 1.29 -2.67", "O 0.23 -2.99 -2.68", "H 0.21 2.74 -1.78", "H -2.34 -1.50 -1.77", "H 2.68 -1.59 -1.78", "O -2.37 -1.63 -2.75", "Ti 1.15 1.36 -3.98", "O 0.25 2.88 -2.77", "Ti 1.10 -1.67 -3.99", "O 2.85 -1.64 -2.76", "Ti -1.48 -0.08 -3.92"]}, "reacted": {"shape": "three-dimensional", "distances_between_neighbours_ang": [2.3, 2.35, 2.36, 2.36, 2.4, 2.44, 2.54, 2.59, 2.66, 2.68, 2.68, 2.69, 3.36], "each_atom's_nearest_in_the_slab_ang": ["H 1.90, O 2.15, O 2.40", "O 3.81", "O 2.20, O 2.22, O 2.49", "O 2.13", "H 1.96", "H 2.30"], "heights_over_the_clean_slab's_highest_atom_but_H_ang": [1.69, 3.59, 1.5, 1.86, 3.66, 3.7], "slab_bonds_parted": {"H–O": 1}, "largest_move_of_a_slab_atom_but_H_ang": 0.21, "bader_charge_e": 2.19, "atoms'_Hirshfeld_moments_muB": [-0.1, 0.0, 0.2, 0.1, 0.3, 0.1], "moment_of_the_cell_muB": 0.6, "work_function_eV": 3.12, "distance_to_its_periodic_image_ang": 7.7, "atoms_from_its_middle_ang": ["Mo 1.47 0.51 -0.97", "Mo -1.49 -0.48 0.92", "Mo -0.06 -1.38 -1.17", "Mo -1.06 1.07 -0.81", "Mo 0.42 1.40 0.99", "Mo 0.71 -1.12 1.03"], "nearest_slab_atoms_ang": ["H 2.20 0.61 0.78", "O -2.06 1.51 -2.64", "O 0.54 -0.06 -2.82", "O 0.46 -2.93 -2.67", "O 2.97 1.39 -2.62", "O -2.01 -1.51 -2.70", "Ti 1.36 1.52 -3.86", "Ti 1.42 -1.56 -3.87", "O 0.49 2.96 -2.78", "O 3.08 -1.51 -2.78", "Ti -1.26 -0.02 -3.85", "Ti -1.21 -2.95 -3.84"]}}, "lone_adatom": {"binding_against_the_free_atom_eV": {"r²SCAN+rVV10": 1.26, "RPBE": 1.15, "PBEsol": 2.57}, "in_r²SCAN+rVV10": {"each_atom's_nearest_in_the_slab_ang": ["O 2.01, O 2.02, O 2.09"], "heights_over_the_clean_slab's_highest_atom_but_H_ang": [0.78], "largest_move_of_a_slab_atom_but_H_ang": 0.86, "bader_charge_e": 0.85, "atoms'_Hirshfeld_moments_muB": [1.0], "moment_of_the_cell_muB": 1.0, "work_function_eV": 3.11}}, "free_atom's_unpaired_electrons": {"r²SCAN+rVV10": 6.0, "RPBE": 6.0, "PBEsol": 6.0}, "bulk_metal_cohesive_energy_eV": {"r²SCAN+rVV10": 5.99, "RPBE": 5.65, "PBEsol": 7.12}, "clean_slab_in_r²SCAN+rVV10": {"work_function_eV": 3.55}, "other_runs": "Those of the lone adatom, the clean slab and the other references are in this pair's record of two atoms, and each smaller cluster's in its own.", "notes_on_the_results": {"doubts": ["With 1, 3, 4, 5 and 6 Mo a reacted structure lies lower in r²SCAN+rVV10, so the intact ones that the energies use are only metastable."]}, "run_times": ["relaxations with a learned potential, and not DFT, 4 runs (118 atoms): 2 to 32 s each on one shared H100.", "search for a cluster's structures on the learned potential PET-MAD-S v1.6.0 (118 atoms): 817 s on 8 vCPUs (AMD EPYC).", "search for a cluster's structures on the learned potential PET-OMat-S v1.0.0 (118 atoms): 654 s on 8 vCPUs (AMD EPYC).", "r²SCAN+rVV10 points of a first look at a cluster (first steps chosen on PET-MAD-S v1.6.0, corrected to them), in the DFT code, 6 runs (118 atoms): 189 to 431 s each on 16 vCPUs (AMD EPYC, Intel Xeon, Intel Xeon 6975P-C).", "r²SCAN+rVV10 points of a first look at a cluster (first steps chosen on PET-OMat-S v1.0.0, corrected to them), in the DFT code, 3 runs (118 atoms): 227 to 761 s each on 16 vCPUs (AMD EPYC, Intel Xeon).", "r²SCAN+rVV10 points of a first look at a cluster, in the DFT code, 7 runs (118 atoms): 195 to 548 s each on 16 vCPUs (AMD EPYC 9755, Intel Xeon, Intel Xeon 6975P-C).", "r²SCAN+rVV10 points that relax a cluster (first steps chosen on PET-MAD-S v1.6.0, corrected to them), in the DFT code, 4 runs (118 atoms): 644 to 1,798 s each on 16 vCPUs (AMD EPYC, Intel Xeon, Intel Xeon Platinum 8488C).", "r²SCAN+rVV10 points that relax a cluster, with the search for lower states (first steps chosen on PET-MAD-S v1.6.0, corrected to them), in the DFT code, 2 runs (118 atoms): 950 to 2,670 s each on 32 vCPUs (AMD EPYC 9755, Intel Xeon).", "RPBE points that relax a cluster, with the search for lower states (first steps chosen on PET-MAD-S v1.6.0, corrected to them), in the DFT code (118 atoms): 502 s on 32 vCPUs (Intel Xeon).", "PBEsol points that relax a cluster, with the search for lower states (first steps chosen on PET-MAD-S v1.6.0, corrected to them), in the DFT code (118 atoms): 529 s on 32 vCPUs (AMD EPYC 9755).", "r²SCAN+rVV10 single points of a cluster lifted off its slab, with the search for lower states, in the DFT code (6 atoms): 500 s on 8 vCPUs (Intel Xeon)."]}